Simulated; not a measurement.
{"formula": "RbBa3BiO6", "space_group": "R-3c", "property": "orbital make-up of the electronic states", "method": {"name": "r²SCAN, with Löwdin's projections of the states", "program": "our DFT code", "known_error": "In our tests on 61 crystals, our DFT code and VASP agreed within 0.05 eV on a centre and 1 point on a share nine times in ten, but another choice of orbitals often changes a share by 10 to 60% of itself, and typically moves a centre by 0.1 eV, or by 0.3 for an early metal's d and 0.7 for a metal's p."}, "notes": ["Our DFT code projects the states on free atoms' orbitals, made orthogonal by Löwdin's method, and our own script averages over energy, so counts and shares are approximate.", "A shell's centre is the mean energy of the middle 80% of its filled states, over all its element's atoms, and its marks are the means around their 10% and 90% points. Its count includes its share of the bonds, so a formally empty shell has one too.", "What a shell has below the lowest energy that is counted, as in the 2s bands of N, O and F, is left out, so its count can be short.", "Energies are from the valence-band top, and states are counted down to −12 eV, or −17 for Rb 4p, Ba 5p and Bi 6s. A shell may have gaps between its marks, so its centre is a mean and needn't be a level. Weight in a distant band can pull a mark far out, and the centre too.", "The shares of the highest filled and the lowest empty state are means over any states that are degenerate with them. Those within 0.3 eV can differ, since a flatter band nearby can outweigh that state.", "The rest of the states lies in shells that aren't named, such as most elements' outer s, or in no orbital, as between the atoms. Most metals' empty p shells aren't projected on, so their neighbours' counts and shares take in part of that weight.", "The empty d shell of Ba is projected on for the shares, and not for the counts.", "The d shell of Ba is wide enough to take in part of the neighbours' states, so its weight in the filled states can be too high.", "These states are calculated without spin–orbit coupling, which would split Ba 5p, Bi 6p and Rb 4p.", "The remaining notes are on the crystal's structure and ground state.", "The gap in r²SCAN is typically 20 to 30% too narrow, by our tests."], "values": {"filled_shells": {"Rb 4p": {"electrons_per_atom": 5.9, "centre_eV": -9.32, "lower_mark_eV": -9.6, "upper_mark_eV": -9.0}, "Ba 5p": {"electrons_per_atom": 5.9, "centre_eV": -10.69, "lower_mark_eV": -11.0, "upper_mark_eV": -10.1}, "Bi 6s": {"electrons_per_atom": 1.0, "centre_eV": -8.01, "lower_mark_eV": -8.5, "upper_mark_eV": -8.0}, "Bi 6p": {"electrons_per_atom": 1.2, "centre_eV": -3.03, "lower_mark_eV": -4.1, "upper_mark_eV": -2.7}, "O 2p": {"electrons_per_atom": 5.2, "centre_eV": -1.03, "lower_mark_eV": -3.5, "upper_mark_eV": -0.2}}, "shares_within_0.3_eV_of_the_valence_band_top_percent": {"O 2p": 94, "Ba 5d": 2, "the rest": 4}, "shares_within_0.3_eV_of_the_conduction_band_bottom_percent": {"O 2p": 41, "Bi 6s": 21, "Ba 5d": 9, "the rest": 29}, "shares_of_the_highest_filled_state_percent": {"O 2p": 96, "Ba 5d": 1, "the rest": 3}, "shares_of_the_lowest_empty_state_percent": {"O 2p": 36, "Bi 6s": 19, "Ba 5d": 10, "the rest": 36}}, "structure": {"cell": {"a": 10.344, "c": 13.22}, "sites": [["Rb", "6a", 0, 0, 0.25], ["Ba", "18e", 0.3548, 0, 0.25], ["Bi", "6b", 0, 0, 0], ["O", "36f", 0.0241, 0.1833, 0.4093]], "relaxed_in": "r²SCAN", "starting_structure": "a guess, made by putting other elements into another crystal's structure, and relaxing or resizing it with learned potentials"}, "ground_state": {"method": "r²SCAN", "program": "our DFT code", "energy_above_hull_meV_per_atom": 0, "magnetic_order": "none"}, "notes_on_the_results": {"notes": ["The highest energy at which Rb 4p holds most of the states is −9.10 eV, and the next band begins 1.00 eV above that. The highest energy at which Ba 5p holds most of the states is −10.35 eV, and the next band begins 0.90 eV above that."]}, "run_times": {"this_property": ["Our DFT code, r²SCAN single point with density of states, 2 runs (22 atoms, 4×4×4 k-mesh, 8×8×8 k-mesh for the density of states): 23 to 63 s each on 16 vCPUs.", "Of these, the runs added for the analysis of the shells (methods run: r²SCAN) used 17 vCPU-minutes.", "Of these, the runs added for the analysis of the band edges (methods run: r²SCAN) used 6.1 vCPU-minutes.", "A calculation may also rest on runs that weren't added for it."]}}